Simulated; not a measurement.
{"formula": "SrAlSb", "space_group": "Pnma", "property": "Bader charges", "method": {"name": "r²SCAN+rVV10, with Bader's analysis of the density", "program": "our DFT code", "known_error": "In our tests on over 100 crystals, our DFT code's and VASP's mean charges of an element differed by 0.01 e in the median, and by about 0.3 e at most, in perchlorates, where our DFT code's match a calculation with all the electrons."}, "notes": ["A Bader charge is not an oxidation state: in a salt it's usually smaller, and in an alloy it also counts how the atoms share the space.", "Our own script averages the atoms' charges, and gives any maximum of the density on a bond between two like atoms of a non-metal or metalloid to those atoms.", "Electrons between the atoms, as in an electride, count as an atom's unless the density has a maximum there.", "The values leave out spin–orbit coupling."], "caution": "The crystal's structure or ground state is in some doubt; see the notes after the results.", "structure": {"cell": {"a": 8.011, "b": 4.878, "c": 9.304}, "sites": [["Sr", "4c", 0.1217, 0.25, 0.172], ["Al", "4c", 0.4937, 0.25, 0.9341], ["Sb", "4c", 0.1646, 0.25, 0.8238]], "relaxed_in": "r²SCAN+rVV10", "starting_structure": "a guess, made by putting other elements into a known structure and scaling its cell"}, "values": {"mean_charges_e": {"Sr": 1.4, "Al": 0.46, "Sb": -1.86}, "mean_basin_volumes_Å3": {"Sr": 20.6, "Al": 21.8, "Sb": 48.4}}, "ground_state": {"method": "r²SCAN+rVV10", "program": "our DFT code", "energy_above_hull_meV_per_atom": 99, "magnetic_order": "none"}, "notes_on_the_results": {"notes": ["The remaining notes are on the crystal's structure and ground state.", "The ground state's bands, in r²SCAN+rVV10, touch or overlap only slightly, and that functional can close a real gap."]}, "run_times": {"this_property": ["Our DFT code, r²SCAN+rVV10 single point with Bader charges (12 atoms, 240 k-points): 17 s on 16 vCPUs (AMD EPYC)."]}}